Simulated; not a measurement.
{"formula": "Fr2Pt3S4", "space_group": "Fmmm", "property": "effective masses", "method": {"name": "r²SCAN+rVV10 without spin–orbit coupling or phonons, as the bare bands' conductivity masses, averaged over each edge's carriers at 300 K", "program": "The DFT code and BoltzTraP2 26.3.1", "known_error": "In our tests against HSE06 with spin–orbit coupling, r²SCAN's mean masses were 8% off for the electrons of 12 semiconductors and 13% off for the holes of nine, which were mostly too light."}, "notes": ["A carrier's mass is the harmonic mean over directions.", "The distance to the next band is the least at one k-point, among the states within 0.1 eV of the edge.", "Spin–orbit coupling on its heavy atoms can change the masses markedly.", "Coordinates of k are in the reciprocal axes of the conventional cell.", "The remaining notes are on the crystal's structure and ground state.", "Nearly all the compounds of Fr from which the hull is built are copies of like elements' compounds, so a missing competing phase is likelier than usual.", "The gap in r²SCAN+rVV10 is typically 20 to 30% too narrow, by our tests."], "structure": {"cell": {"a": 6.443, "b": 10.972, "c": 13.789}, "sites": [["Fr", "8i", 0, 0, 0.3436], ["Pt", "4a", 0, 0, 0], ["Pt", "8e", 0.25, 0.25, 0], ["S", "16m", 0, 0.1681, 0.1067]], "relaxed_in": "r²SCAN+rVV10", "starting_structure": "a guess, made by putting other elements into another crystal's structure, with its cell estimated from like compounds, by learned potentials and a fit to DFT's volumes"}, "values": {"electron_mass_mₑ": 1.1, "electron_masses_by_direction_mₑ": {"along a": 0.68, "along b": 1.3, "along c": 2.5}, "electron_density_of_states_mass_mₑ": 4.2, "effective_density_of_conduction_states_at_300_K_per_cm3": 2.2e+20, "conduction_bottom_at": "near k = (0.37, 0.06, 1)", "distance_to_the_next_conduction_band_eV": 0.16, "hole_mass_mₑ": 1.8, "hole_masses_by_direction_mₑ": {"along b": 1.4, "along c": 1.9, "along a": 2.5}, "hole_density_of_states_mass_mₑ": 1.6, "effective_density_of_valence_states_at_300_K_per_cm3": 5.3e+19, "valence_top_at": "zone-boundary point k = (0, 1, 1)", "distance_to_the_next_valence_band_eV": 0.28}, "ground_state": {"method": "r²SCAN+rVV10", "program": "dft", "energy_above_hull_meV_per_atom": 0, "magnetic_order": "none"}, "run_times": {"this_property": ["r²SCAN+rVV10 single point with band energies, 2 runs (9 atoms, 45 k-points): 26 s (bands at 1 k-point) and 43 s (bands at 48 k-points) on 4 vCPUs (Intel Xeon).", "r²SCAN+rVV10 single point with band energies, 4 runs (9 atoms, 45 k-points): from 11 s (bands at 271 k-points) to 32 s (bands at 320 k-points) on 16 vCPUs, summing to 86 s.", "BoltzTraP2, band interpolation and Boltzmann transport (9 atoms, 6 bands, 536 irreducible k-points): 7 s on 4 vCPUs (AMD EPYC).", "Together these used 28 vCPU-minutes."]}}